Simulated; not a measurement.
{"material": "R-3m CdCN₂(01-12) on P6₃/mmc MoSe₂(0001)", "family": "junctions of semiconductors and insulators", "design": {"substrate": "MoSe2", "film": "CdCN2", "fit": 1}, "method": "One abrupt interface between two stoichiometric slabs in vacuum, at 0 K, with the film strained to the substrate. Indices are on the axes of each space group's standard setting. Each crystal was relaxed beforehand in r²SCAN+rVV10 in VASP. The learned potential PET-MAD ranked its faces and endings, and with D3 chose the arrangement, and but for magnetic metals and some other magnets set the film's thinning and inner displacements and each slab's far face, which DFT holds as they are. r²SCAN+rVV10 in our DFT code (PAW, 480 eV, dipole correction) relaxed up to 6 Å on each side of the interface, and the same atoms of each slab alone, for up to three pairs of endings. The values are those of the pair with the highest work of separation less the cost of its two cuts, which is the potential's less what the bare slabs gain in DFT. Band edges are those of the unstrained bulk crystals in HSE06, plus any spin–orbit shift from r²SCAN in VASP, lined up by the atoms' potentials in each slab's middle, and followed to the interface along any field there.", "check_against_measurements": {"summary": "The valence offsets were compared with published measurements on 103 pairs, whatever face was measured, and the conduction offsets on 40, many of them derived from measured gaps. They were 0.91 and 0.93 eV off (root mean square). Half of the valence offsets were within 0.38 eV, but 19 missed by over 1 eV, and the worst by 3.9 eV. Sorted afterwards, those with a face that is said to be made neutral by a partly filled plane, or with a warning of a field, did no better than predicting no change, and those with a gap of over 6 eV were about 1.2 eV off. The work and the dipole are unchecked. About a fifth of the library was added after this comparison: most of its magnets, ordered alloys and semimetals, every crystal of over 24 atoms, and those with Pr, Nd or a noble gas.", "properties": {"valence offset": {"bar": "missed, with a mean error in a change of 0.92 eV, against a bar of 0.35 and 1.76 for predicting no change", "least_change_taken_as_resolved": "0.95 eV"}, "conduction offset": {"bar": "missed, with a mean error in a change of 0.70 eV, against a bar of 0.35 and 1.42 for predicting no change", "least_change_taken_as_resolved": "0.95 eV"}}}, "known_limit": "Our DFT code often warns that a k-mesh, which is shifted off Γ, lacks the crystal's symmetry. For 107 bulk crystals with that warning, the HSE06 gaps were within 0.1 eV of VASP's. Its effect on the slabs is untested.", "warnings": ["Nothing tests how far the two crystals would react in time, or whether this interface could be grown. Other faces, endings or oxygen contents can give very different values."], "substrate": {"formula": "MoSe2", "space_group": "P6_3/mmc", "lattice_lengths_A": [3.31, 3.31, 13.126], "face": "(0001)", "cells_in_the_ending": 1, "outer_planes_before_relaxing": "Se, Mo at 1.7 Å", "on_the_relaxed_bare_face": "each element's outermost atom lies at a depth of 0.0 Å for Se and 1.7 Å for Mo", "hse06_gap_eV": 1.4, "r2scan_rvv10_gap_without_spin_orbit_coupling_eV": 1.0, "spin_orbit_coupling_included": true, "bare_ionisation_energy_eV": 5.4, "bare_electron_affinity_eV": 4.0}, "film": {"formula": "CdCN2", "space_group": "R-3m", "lattice_lengths_A": [3.533, 3.533, 14.586], "face": "(01-12)", "cells_in_the_ending": 1, "outer_planes_before_relaxing": "N, CdC at 0.5 Å, N at 1.0 Å, N at 2.8 Å", "on_the_relaxed_bare_face": "each element's outermost atom lies at a depth of 0.0 Å for N, 0.3 Å for C and 0.4 Å for Cd", "note": "The lattice lengths are the unstrained crystal's, and the bare levels the strained film's.", "hse06_gap_eV": 3.6, "r2scan_rvv10_gap_without_spin_orbit_coupling_eV": 2.73, "spin_orbit_coupling_included": true, "bare_ionisation_energy_eV": 5.65, "bare_electron_affinity_eV": 2.05}, "fit": "5 cells of CdCN₂(01-12) on 10 of MoSe₂(0001), with [4-1-3-1] along [5-4-10], in 94.9 Å² and 260 atoms; the film is strained by +3.1% and −1.2% in the plane and −0.8% along its normal", "values": {"valence_offset_eV": -0.03, "conduction_offset_eV": 2.17, "work_of_separation_J_per_m2": 0.38, "shortest_distance_across_A": 3.11, "interface_dipole_eV": 0.22, "alignment": "between types I and II, as the two valence edges are nearly level"}, "standard_errors": {}, "definitions": {"valence_offset_eV": "The film's valence edge less the substrate's.", "conduction_offset_eV": "The film's conduction edge less the substrate's.", "work_of_separation_J_per_m2": "The energy to part the interface into two relaxed slabs, with the film still strained.", "shortest_distance_across_A": "The shortest distance between an atom of the substrate and one of the film.", "interface_dipole_eV": "How far joining raises the film's levels against the substrate's, from where a common vacuum level puts them."}, "search": ["the learned potential PET-MAD, with D3's dispersion, relaxed 32 placings, and has a work of separation of 0.36 J/m² for this one", "MoSe₂ ends, before relaxing and in one cell of its face, in Se, Mo at 1.7 Å", "CdCN₂ ends, before relaxing and in one cell of its face, in N, CdC at 0.5 Å, N at 1.0 Å, N at 2.8 Å"], "other_endings": [], "bonding": "shortest distance across 3.11 Å (N–Se, the film's atom first); contacts within 1.17 times their covalent radii and 0.7 Å of both atoms' shortest: none", "structure": {"cell_A": [[-1.655, 8.6, 0.0], [-9.93, -5.733, 0.0], [0.0, 0.0, 57.6]], "symbols": "Se Mo Se Se Mo Se Se Mo Se Se Mo Se Se Mo Se Se Mo Se Se Mo Se Se Mo Se Se Mo Se Se Mo Se Se Mo Se Se Mo Se Se Mo Se Se Mo Se Se Mo Se Se Mo Se Se Mo Se Se Mo Se Se Mo Se Se Mo Se Se Mo Se Se Mo Se Se Mo Se Se Mo Se Se Mo Se Se Mo Se Se Mo Se Se Mo Se Se Mo Se Se Mo Se Se Mo Se Se Mo Se Se Mo Se Se Mo Se Se Mo Se Se Mo Se Se Mo Se Se Mo Se Se Mo Se Se Mo Se N Cd C N N Cd C N N Cd C N N Cd C N N Cd C N N Cd C N N Cd C N N Cd C N N Cd C N N Cd C N N Cd C N N Cd C N N Cd C N N Cd C N N Cd C N N Cd C N N Cd C N N Cd C N N Cd C N N Cd C N N Cd C N N Cd C N N Cd C N N Cd C N N Cd C N N Cd C N N Cd C N N Cd C N N Cd C N N Cd C N N Cd C N N Cd C N N Cd C N N Cd C N N Cd C N", "substrate_atoms": 120, "positions_from_the_learned_potential_A": [[-6.62, -1.91, 7.23], [-8.27, -0.96, 8.89], [-6.62, -1.91, 10.54], [-8.27, -0.96, 13.82], [-6.62, -1.91, 15.48], [-8.27, -0.96, 17.14], [-6.62, -1.91, 20.38], [-8.27, -0.96, 22.04], [-6.62, -1.91, 23.7], [-8.28, -0.96, 26.95], [-6.62, -1.91, 28.59], [-8.26, -0.95, 30.23], [-8.27, 0.96, 7.23], [-9.93, 1.91, 8.89], [-8.27, 0.95, 10.54], [-9.93, 1.91, 13.82], [-8.27, 0.96, 15.48], [-9.93, 1.91, 17.14], [-8.27, 0.96, 20.38], [-9.93, 1.91, 22.04], [-8.27, 0.96, 23.7], [-9.94, 1.9, 26.96], [-8.27, 0.96, 28.59], [-9.9, 1.91, 30.26], [-4.96, 6.69, 7.23], [-4.96, -0.96, 8.89], [-4.96, 6.69, 10.54], [-4.96, -0.96, 13.82], [-3.31, -1.91, 15.48], [-4.96, -0.96, 17.14], [-3.31, -1.91, 20.38], [-4.96, -0.96, 22.04], [-3.31, -1.91, 23.7], [-4.95, -0.95, 26.97], [-3.31, -1.91, 28.64], [-4.99, -0.95, 30.28], [-4.96, 0.96, 7.23], [-6.62, 1.91, 8.89], [-4.96, 0.95, 10.54], [-6.62, 1.91, 13.82], [-4.96, 0.96, 15.48], [-6.62, 1.91, 17.14], [-4.96, 0.96, 20.38], [-6.62, 1.91, 22.04], [-4.96, 0.96, 23.7], [-6.61, 1.91, 26.95], [-4.97, 0.96, 28.63], [-6.63, 1.92, 30.26], [-6.62, 3.82, 7.23], [-8.27, 4.78, 8.89], [-6.62, 3.82, 10.54], [-8.27, 4.78, 13.82], [-6.62, 3.82, 15.48], [-8.27, 4.78, 17.14], [-6.62, 3.82, 20.38], [-8.27, 4.78, 22.04], [-6.62, 3.82, 23.7], [-8.27, 4.77, 26.95], [-6.62, 3.82, 28.61], [-6.63, -3.83, 30.24], [-1.65, 0.96, 7.23], [-3.31, 1.91, 8.89], [-1.65, 0.95, 10.54], [-3.31, 1.91, 13.82], [-1.66, 0.96, 15.48], [-3.31, 1.91, 17.14], [-1.66, 0.96, 20.38], [-3.31, 1.91, 22.04], [-1.66, 0.96, 23.7], [-3.3, 1.92, 26.99], [-1.65, 0.95, 28.65], [-3.31, 1.92, 30.29], [-3.31, 3.82, 7.23], [-4.96, 4.78, 8.89], [-3.31, 3.82, 10.54], [-4.96, 4.78, 13.82], [-3.31, 3.82, 15.48], [-4.96, 4.78, 17.14], [-3.31, 3.82, 20.38], [-4.96, 4.78, 22.04], [-3.31, 3.82, 23.7], [-4.95, 4.79, 26.98], [-3.31, 3.83, 28.64], [-4.98, 4.79, 30.29], [-9.93, 3.82, 7.23], [-9.93, -3.82, 8.89], [-9.93, 3.82, 10.54], [-9.93, -3.82, 13.82], [-8.27, -4.78, 15.48], [-9.93, -3.82, 17.14], [-8.27, -4.78, 20.38], [-9.93, -3.82, 22.04], [-8.27, -4.78, 23.7], [-9.95, -3.83, 26.97], [-9.93, 3.81, 28.6], [-9.91, -3.84, 30.29], [-9.93, -1.91, 7.23], [-1.65, 4.78, 8.89], [-9.93, -1.91, 10.54], [-1.66, 4.78, 13.82], [-9.93, -1.91, 15.48], [-1.66, 4.78, 17.14], [-9.93, -1.91, 20.38], [-1.66, 4.78, 22.04], [-9.93, -1.91, 23.7], [-1.66, 4.78, 26.98], [-9.93, -1.92, 28.62], [-1.64, 4.77, 30.3], [-1.65, 6.69, 7.23], [-3.31, 7.64, 8.89], [-1.65, 6.69, 10.54], [-3.31, 7.64, 13.82], [-1.66, 6.69, 15.48], [-3.31, 7.64, 17.14], [-1.66, 6.69, 20.38], [-3.31, 7.64, 22.04], [-1.66, 6.69, 23.7], [-3.31, 7.64, 26.99], [-1.65, 6.68, 28.64], [-3.31, 7.63, 30.29], [-2.45, 0.78, 50.37], [-4.74, 0.84, 50.03], [-1.64, 1.65, 50.12], [-4.45, -1.47, 49.83], [-3.69, 7.21, 47.68], [-4.38, -1.41, 47.39], [-3.88, 1.75, 47.3], [-3.07, 2.6, 46.93], [-4.2, -1.17, 45.07], [-2.9, 2.77, 44.57], [-3.4, -0.39, 44.57], [-2.58, 0.39, 44.08], [-9.99, -4.94, 42.27], [-2.39, 0.72, 41.77], [-5.54, -0.14, 41.78], [-4.73, 0.64, 41.28], [-2.2, 1.04, 39.47], [-4.53, 0.97, 38.98], [-1.39, 1.82, 38.98], [-4.22, -1.41, 38.48], [-3.35, 7.44, 36.63], [-4.04, -1.17, 36.17], [-3.56, 1.98, 36.24], [-2.76, 2.82, 35.85], [-3.92, -1.07, 33.77], [-2.66, 2.92, 33.48], [-3.1, -0.19, 33.46], [-2.29, 0.68, 33.17], [-6.09, -3.23, 50.37], [-8.38, -3.17, 50.03], [-5.28, -2.36, 50.12], [-9.75, 3.11, 49.83], [-7.33, 3.2, 47.68], [-9.68, 3.18, 47.39], [-7.52, -2.26, 47.3], [-6.71, -1.42, 46.93], [-9.5, 3.42, 45.07], [-6.54, -1.24, 44.57], [-8.69, 4.2, 44.57], [-7.88, 4.98, 44.08], [-5.35, 5.38, 42.27], [-6.03, -3.29, 41.77], [-9.18, -4.15, 41.78], [-8.37, -3.38, 41.28], [-5.84, -2.97, 39.47], [-8.17, -3.04, 38.98], [-5.03, -2.19, 38.98], [-9.52, 3.18, 38.48], [-7.0, 3.43, 36.62], [-9.35, 3.43, 36.17], [-7.19, -2.03, 36.25], [-6.38, -1.19, 35.89], [-9.24, 3.53, 33.72], [-6.29, -1.08, 33.51], [-8.4, 4.41, 33.49], [-5.93, -3.31, 33.28], [-1.46, 7.09, 50.37], [-3.74, 7.15, 50.03], [-10.57, 2.23, 50.12], [-3.46, 4.83, 49.83], [-1.04, 4.92, 47.68], [-3.39, 4.9, 47.39], [-1.23, -0.54, 47.3], [-0.42, 0.3, 46.93], [-3.21, 5.14, 45.07], [-0.25, 0.48, 44.57], [-2.4, 5.92, 44.57], [-1.59, 6.7, 44.08], [-8.99, 1.37, 42.27], [-1.4, 7.03, 41.77], [-4.54, 6.17, 41.78], [-3.73, 6.94, 41.28], [-11.14, 1.62, 39.47], [-3.54, 7.28, 38.98], [-10.33, 2.4, 38.98], [-3.23, 4.9, 38.48], [-10.64, -0.58, 36.63], [-3.05, 5.14, 36.16], [-0.9, -0.31, 36.23], [-10.03, -5.21, 35.83], [-2.95, 5.23, 33.73], [-9.94, -5.08, 33.45], [-2.14, 6.12, 33.44], [-11.26, 1.26, 33.17], [-5.1, 3.08, 50.37], [-7.38, 3.13, 50.03], [-4.29, 3.95, 50.12], [-7.1, 0.82, 49.83], [-4.68, 0.91, 47.68], [-7.03, 0.88, 47.39], [-6.53, 4.04, 47.3], [-5.72, 4.89, 46.93], [-6.85, 1.13, 45.07], [-5.54, 5.06, 44.57], [-6.04, 1.91, 44.57], [-5.23, 2.68, 44.08], [-2.7, 3.09, 42.27], [-5.04, 3.02, 41.77], [-8.18, 2.15, 41.78], [-7.37, 2.93, 41.28], [-4.85, 3.34, 39.47], [-7.18, 3.26, 38.98], [-4.04, 4.12, 38.98], [-6.87, 0.88, 38.48], [-4.36, 1.14, 36.63], [-6.71, 1.12, 36.17], [-6.19, 4.28, 36.24], [-5.39, 5.11, 35.85], [-6.61, 1.21, 33.76], [-5.29, 5.22, 33.48], [-5.77, 2.09, 33.47], [-4.96, 2.95, 33.22], [-8.74, -0.94, 50.37], [-1.1, 4.85, 50.03], [-7.93, -0.07, 50.12], [-0.81, 2.54, 49.83], [-8.32, -3.1, 47.68], [-0.74, 2.6, 47.39], [-10.17, 0.03, 47.3], [-9.36, 0.88, 46.93], [-0.56, 2.84, 45.07], [-9.18, 1.05, 44.57], [-9.68, -2.11, 44.57], [-8.87, -1.33, 44.08], [-6.35, -0.92, 42.27], [-8.68, -1.0, 41.77], [-1.9, 3.87, 41.78], [-1.09, 4.65, 41.28], [-8.49, -0.68, 39.47], [-10.82, -0.75, 38.98], [-7.68, 0.1, 38.98], [-0.58, 2.6, 38.48], [-8.0, -2.88, 36.63], [-10.35, -2.9, 36.17], [-9.85, 0.27, 36.24], [-9.05, 1.12, 35.87], [-10.26, -2.79, 33.76], [-8.96, 1.22, 33.49], [-9.43, -1.9, 33.54], [-8.6, -1.03, 33.36]], "relaxed_positions_A": [[-6.62, -1.91, 7.23], [-8.27, -0.96, 8.89], [-6.62, -1.91, 10.54], [-8.27, -0.96, 13.82], [-6.62, -1.91, 15.48], [-8.27, -0.96, 17.14], [-6.62, -1.91, 20.38], [-8.27, -0.96, 22.04], [-6.62, -1.91, 23.7], [-8.28, -0.97, 26.93], [-6.62, -1.92, 28.58], [-8.26, -0.95, 30.23], [-8.27, 0.96, 7.23], [-9.93, 1.91, 8.89], [-8.27, 0.95, 10.54], [-9.93, 1.91, 13.82], [-8.27, 0.96, 15.48], [-9.93, 1.91, 17.14], [-8.27, 0.96, 20.38], [-9.93, 1.91, 22.04], [-8.27, 0.96, 23.7], [-9.94, 1.9, 26.94], [-8.27, 0.95, 28.58], [-9.91, 1.91, 30.25], [-4.96, 6.69, 7.23], [-4.96, -0.96, 8.89], [-4.96, 6.69, 10.54], [-4.96, -0.96, 13.82], [-3.31, -1.91, 15.48], [-4.96, -0.96, 17.14], [-3.31, -1.91, 20.38], [-4.96, -0.96, 22.04], [-3.31, -1.91, 23.7], [-4.95, -0.95, 26.95], [-3.31, -1.91, 28.62], [-4.98, -0.96, 30.27], [-4.96, 0.96, 7.23], [-6.62, 1.91, 8.89], [-4.96, 0.95, 10.54], [-6.62, 1.91, 13.82], [-4.96, 0.96, 15.48], [-6.62, 1.91, 17.14], [-4.96, 0.96, 20.38], [-6.62, 1.91, 22.04], [-4.96, 0.96, 23.7], [-6.61, 1.91, 26.94], [-4.97, 0.96, 28.61], [-6.63, 1.91, 30.25], [-6.62, 3.82, 7.23], [-8.27, 4.78, 8.89], [-6.62, 3.82, 10.54], [-8.27, 4.78, 13.82], [-6.62, 3.82, 15.48], [-8.27, 4.78, 17.14], [-6.62, 3.82, 20.38], [-8.27, 4.78, 22.04], [-6.62, 3.82, 23.7], [-8.27, 4.77, 26.93], [-6.62, 3.82, 28.6], [-6.63, -3.83, 30.23], [-1.65, 0.96, 7.23], [-3.31, 1.91, 8.89], [-1.65, 0.95, 10.54], [-3.31, 1.91, 13.82], [-1.66, 0.96, 15.48], [-3.31, 1.91, 17.14], [-1.66, 0.96, 20.38], [-3.31, 1.91, 22.04], [-1.66, 0.96, 23.7], [-3.3, 1.91, 26.97], [-1.65, 0.95, 28.63], [-3.31, 1.91, 30.27], [-3.31, 3.82, 7.23], [-4.96, 4.78, 8.89], [-3.31, 3.82, 10.54], [-4.96, 4.78, 13.82], [-3.31, 3.82, 15.48], [-4.96, 4.78, 17.14], [-3.31, 3.82, 20.38], [-4.96, 4.78, 22.04], [-3.31, 3.82, 23.7], [-4.95, 4.78, 26.96], [-3.31, 3.82, 28.63], [-4.98, 4.79, 30.27], [-9.93, 3.82, 7.23], [-9.93, -3.82, 8.89], [-9.93, 3.82, 10.54], [-9.93, -3.82, 13.82], [-8.27, -4.78, 15.48], [-9.93, -3.82, 17.14], [-8.27, -4.78, 20.38], [-9.93, -3.82, 22.04], [-8.27, -4.78, 23.7], [-9.94, -3.83, 26.95], [-9.93, 3.81, 28.58], [-9.91, -3.84, 30.27], [-9.93, -1.91, 7.23], [-1.65, 4.78, 8.89], [-9.93, -1.91, 10.54], [-1.66, 4.78, 13.82], [-9.93, -1.91, 15.48], [-1.66, 4.78, 17.14], [-9.93, -1.91, 20.38], [-1.66, 4.78, 22.04], [-9.93, -1.91, 23.7], [-1.66, 4.77, 26.96], [-9.93, -1.92, 28.61], [-1.64, 4.77, 30.28], [-1.65, 6.69, 7.23], [-3.31, 7.64, 8.89], [-1.65, 6.69, 10.54], [-3.31, 7.64, 13.82], [-1.66, 6.69, 15.48], [-3.31, 7.64, 17.14], [-1.66, 6.69, 20.38], [-3.31, 7.64, 22.04], [-1.66, 6.69, 23.7], [-3.31, 7.64, 26.97], [-1.65, 6.68, 28.62], [-3.3, 7.63, 30.28], [-2.44, 0.79, 50.36], [-4.73, 0.85, 50.02], [-1.63, 1.66, 50.1], [-4.44, -1.47, 49.82], [-3.68, 7.22, 47.67], [-4.37, -1.4, 47.38], [-3.87, 1.76, 47.29], [-3.06, 2.6, 46.92], [-4.2, -1.16, 45.06], [-2.89, 2.78, 44.56], [-3.39, -0.38, 44.56], [-2.58, 0.4, 44.06], [-9.98, -4.93, 42.26], [-2.38, 0.73, 41.76], [-5.53, -0.13, 41.76], [-4.72, 0.64, 41.27], [-2.19, 1.05, 39.46], [-4.52, 0.98, 38.97], [-1.38, 1.83, 38.97], [-4.21, -1.4, 38.47], [-3.35, 7.45, 36.62], [-4.04, -1.17, 36.16], [-3.55, 1.99, 36.22], [-2.75, 2.83, 35.83], [-3.93, -1.07, 33.77], [-2.67, 2.92, 33.48], [-3.11, -0.19, 33.46], [-2.3, 0.68, 33.18], [-6.08, -3.22, 50.36], [-8.37, -3.16, 50.02], [-5.27, -2.35, 50.1], [-9.74, 3.12, 49.82], [-7.32, 3.21, 47.67], [-9.67, 3.18, 47.38], [-7.51, -2.26, 47.29], [-6.7, -1.41, 46.92], [-9.49, 3.43, 45.06], [-6.53, -1.23, 44.56], [-8.68, 4.21, 44.56], [-7.87, 4.99, 44.06], [-5.34, 5.39, 42.26], [-6.02, -3.28, 41.76], [-9.17, -4.15, 41.76], [-8.36, -3.37, 41.27], [-5.83, -2.96, 39.46], [-8.16, -3.04, 38.97], [-5.02, -2.18, 38.97], [-9.51, 3.18, 38.47], [-7.0, 3.44, 36.61], [-9.35, 3.43, 36.16], [-7.19, -2.03, 36.24], [-6.38, -1.19, 35.86], [-9.24, 3.53, 33.73], [-6.29, -1.08, 33.52], [-8.41, 4.41, 33.49], [-5.93, -3.31, 33.27], [-1.45, 7.1, 50.36], [-3.73, 7.15, 50.02], [-10.57, 2.24, 50.1], [-3.45, 4.84, 49.82], [-1.03, 4.93, 47.67], [-3.38, 4.9, 47.38], [-1.22, -0.54, 47.29], [-0.41, 0.31, 46.92], [-3.2, 5.15, 45.06], [-0.24, 0.49, 44.56], [-2.39, 5.93, 44.56], [-1.58, 6.71, 44.06], [-8.99, 1.38, 42.26], [-1.39, 7.04, 41.76], [-4.54, 6.17, 41.76], [-3.72, 6.95, 41.27], [-11.13, 1.62, 39.46], [-3.53, 7.28, 38.97], [-10.32, 2.41, 38.97], [-3.22, 4.9, 38.47], [-10.64, -0.58, 36.61], [-3.05, 5.14, 36.16], [-0.89, -0.31, 36.22], [-10.02, -5.21, 35.82], [-2.96, 5.23, 33.74], [-9.94, -5.09, 33.47], [-2.14, 6.12, 33.45], [-11.26, 1.26, 33.18], [-5.09, 3.08, 50.36], [-7.38, 3.14, 50.02], [-4.28, 3.96, 50.1], [-7.09, 0.83, 49.82], [-4.68, 0.92, 47.67], [-7.02, 0.89, 47.38], [-6.52, 4.05, 47.29], [-5.71, 4.9, 46.92], [-6.84, 1.13, 45.06], [-5.54, 5.07, 44.56], [-6.03, 1.91, 44.56], [-5.22, 2.69, 44.06], [-2.7, 3.1, 42.26], [-5.03, 3.02, 41.76], [-8.18, 2.16, 41.76], [-7.37, 2.94, 41.27], [-4.84, 3.34, 39.46], [-7.17, 3.27, 38.97], [-4.03, 4.13, 38.97], [-6.86, 0.89, 38.47], [-4.36, 1.14, 36.62], [-6.7, 1.13, 36.17], [-6.19, 4.28, 36.22], [-5.38, 5.11, 35.82], [-6.6, 1.21, 33.76], [-5.3, 5.22, 33.47], [-5.77, 2.09, 33.46], [-4.96, 2.95, 33.18], [-8.73, -0.93, 50.36], [-1.09, 4.86, 50.02], [-7.92, -0.06, 50.1], [-0.8, 2.55, 49.82], [-8.32, -3.1, 47.67], [-0.73, 2.61, 47.38], [-10.16, 0.04, 47.29], [-9.35, 0.88, 46.92], [-0.56, 2.85, 45.06], [-9.18, 1.06, 44.56], [-9.68, -2.1, 44.56], [-8.87, -1.32, 44.06], [-6.34, -0.91, 42.26], [-8.67, -0.99, 41.76], [-1.89, 3.88, 41.76], [-1.08, 4.66, 41.27], [-8.48, -0.67, 39.46], [-10.81, -0.74, 38.97], [-7.67, 0.11, 38.97], [-0.57, 2.61, 38.47], [-8.0, -2.87, 36.61], [-10.34, -2.89, 36.17], [-9.84, 0.27, 36.23], [-9.04, 1.12, 35.84], [-10.26, -2.79, 33.77], [-8.96, 1.22, 33.5], [-9.43, -1.9, 33.53], [-8.61, -1.03, 33.32]], "largest_force_eV_per_A": 0.051}, "run_times": ["structure search with the learned potential PET-MAD and D3 (260 atoms): 650 s on 16 vCPUs (Intel Xeon).", "r²SCAN+rVV10 potentials and edges of a bulk crystal in our DFT code, 2 runs (4 to 6 atoms): 4 to 5 s each on 16 vCPUs (AMD EPYC).", "HSE06 band edges of a bulk crystal in our DFT code, 2 runs (4 to 6 atoms): 6 to 9 s each on 16 vCPUs (AMD EPYC).", "r²SCAN+rVV10 relaxation of a slab in our DFT code, 3 runs (120 to 260 atoms): 91 to 1,361 s each on 16 vCPUs (AMD EPYC, Intel Xeon).", "r²SCAN+rVV10 single point of a slab in our DFT code, 3 runs (120 to 260 atoms): 97 to 791 s each on 16 vCPUs (AMD EPYC)."]}